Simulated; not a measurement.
{"material": "I4₁/amd TiO₂(101) on R-3m KLuS₂(0001)", "family": "junctions of semiconductors and insulators", "design": {"substrate": "KLuS2", "film": "TiO2 I4_1/amd", "fit": 1}, "method": "One abrupt interface between two stoichiometric slabs in vacuum, at 0 K, with the film strained to the substrate. Indices are on the axes of each space group's standard setting. Each crystal was relaxed beforehand in r²SCAN+rVV10 in VASP. The learned potential PET-MAD ranked its faces and endings, and with D3 chose the arrangement, and but for magnetic metals and some other magnets set the film's thinning and inner displacements and each slab's far face, which DFT holds as they are. r²SCAN+rVV10 in our DFT code (PAW, 480 eV, dipole correction) relaxed up to 6 Å on each side of the interface, and the same atoms of each slab alone, for up to three pairs of endings. The values are those of the pair with the highest work of separation less the cost of its two cuts, which is the potential's less what the bare slabs gain in DFT. Band edges are those of the unstrained bulk crystals in HSE06, plus any spin–orbit shift from r²SCAN in VASP, lined up by the atoms' potentials in each slab's middle, and followed to the interface along any field there.", "check_against_measurements": {"summary": "The valence offsets were compared with published measurements on 103 pairs, whatever face was measured, and the conduction offsets on 40, many of them derived from measured gaps. They were 0.91 and 0.93 eV off (root mean square). Half of the valence offsets were within 0.38 eV, but 19 missed by over 1 eV, and the worst by 3.9 eV. Sorted afterwards, those with a face that is said to be made neutral by a partly filled plane, or with a warning of a field, did no better than predicting no change, and those with a gap of over 6 eV were about 1.2 eV off. The work and the dipole are unchecked. About a fifth of the library was added after this comparison: most of its magnets, ordered alloys and semimetals, every crystal of over 24 atoms, and those with Pr, Nd or a noble gas.", "properties": {"valence offset": {"bar": "missed, with a mean error in a change of 0.92 eV, against a bar of 0.35 and 1.76 for predicting no change", "least_change_taken_as_resolved": "0.95 eV"}, "conduction offset": {"bar": "missed, with a mean error in a change of 0.70 eV, against a bar of 0.35 and 1.42 for predicting no change", "least_change_taken_as_resolved": "0.95 eV"}}}, "known_limit": "Where our DFT code holds a lanthanide's 4f shell in the core, it uses pslibrary's PAW files with an added f projector. That projector was set by agreement with VASP, so a repeat in VASP isn't wholly independent. Our DFT code often warns that a k-mesh, which is shifted off Γ, lacks the crystal's symmetry. For 107 bulk crystals with that warning, the HSE06 gaps were within 0.1 eV of VASP's. Its effect on the slabs is untested.", "warnings": ["The 4f electrons of Lu are held in the core, as for a trivalent atom, by pslibrary's PAW files with an added f projector that was set by agreement with VASP.", "Nothing tests how far the two crystals would react in time, or whether this interface could be grown. Other faces, endings or oxygen contents can give very different values."], "caution": "Some of these results are doubtful; see the notes after them.", "substrate": {"formula": "KLuS2", "space_group": "R-3m", "lattice_lengths_A": [3.928, 3.928, 21.756], "face": "(0001)", "cells_in_the_ending": 2, "outer_planes_before_relaxing": "K, S₂ at 2.2 Å", "on_the_relaxed_bare_face": "each element's outermost atom lies at a depth of 0.0 Å for K, 1.8 Å for S and 3.3 Å for Lu", "hse06_gap_eV": 3.28, "r2scan_rvv10_gap_without_spin_orbit_coupling_eV": 2.74, "spin_orbit_coupling_included": true, "bare_ionisation_energy_eV": 2.11, "bare_electron_affinity_eV": -1.18}, "film": {"formula": "TiO2", "space_group": "I4_1/amd", "lattice_lengths_A": [3.785, 3.785, 9.516], "face": "(101)", "cells_in_the_ending": 1, "outer_planes_before_relaxing": "O, TiO at 0.8 Å, TiO at 1.5 Å, O at 2.3 Å", "on_the_relaxed_bare_face": "each element's outermost atom lies at a depth of 0.0 Å for O and 0.9 Å for Ti", "note": "The lattice lengths are the unstrained crystal's, and the bare levels the strained film's.", "hse06_gap_eV": 3.59, "r2scan_rvv10_gap_without_spin_orbit_coupling_eV": 2.48, "spin_orbit_coupling_included": false, "bare_ionisation_energy_eV": 8.63, "bare_electron_affinity_eV": 5.03}, "fit": "4 cells of TiO₂(101) on 6 of KLuS₂(0001), with [010] along [11-20], in 80.2 Å² and 216 atoms; the film is strained by +3.8% and −0.4% in the plane and −1.1% along its normal", "values": {"valence_offset_eV": -3.15, "conduction_offset_eV": -2.84, "work_of_separation_J_per_m2": 0.48, "shortest_distance_across_A": 2.69, "interface_dipole_eV": 3.37, "alignment": "staggered (type II), with the lower conduction edge in TiO₂ and the higher valence edge in KLuS₂"}, "standard_errors": {"valence_offset_eV": 0.2, "conduction_offset_eV": 0.2, "interface_dipole_eV": 0.2}, "definitions": {"valence_offset_eV": "The film's valence edge less the substrate's.", "conduction_offset_eV": "The film's conduction edge less the substrate's.", "work_of_separation_J_per_m2": "The energy to part the interface into two relaxed slabs, with the film still strained.", "shortest_distance_across_A": "The shortest distance between an atom of the substrate and one of the film.", "interface_dipole_eV": "How far joining raises the film's levels against the substrate's, from where a common vacuum level puts them.", "standard_errors": "Rough allowances for tied endings, a field in a slab, charge in r²SCAN's bands or a semimetal's gap on the k-mesh. They aren't statistical, and leave out the method's own error."}, "search": ["the learned potential PET-MAD, with D3's dispersion, relaxed 32 placings, and has a work of separation of 0.72 J/m² for this one", "KLuS₂(0001) is made neutral by a partly filled outer plane, and ends, before relaxing and in 2 cells of its face, in K, S₂ at 2.2 Å", "TiO₂ ends, before relaxing and in one cell of its face, in O, TiO at 0.8 Å, TiO at 1.5 Å, O at 2.3 Å"], "other_endings": [], "bonding": "shortest distance across 2.69 Å (O–K, the film's atom first); contacts within 1.17 times their covalent radii and 0.7 Å of both atoms' shortest: O–K 7.5 per nm² at 2.69–3.00 Å", "structure": {"cell_A": [[-1.964, 3.402, 0.0], [-17.677, -10.206, 0.0], [0.0, 0.0, 56.0]], "symbols": "K S S Lu Lu S S K K S S Lu Lu S S K K S S Lu Lu S S K K S S Lu Lu S S K K S S Lu Lu S S K K S S Lu Lu S S K K S S Lu Lu S S K K S S Lu Lu S S K K S S Lu Lu S S K O Ti O O Ti O O Ti O O Ti O O Ti O O Ti O O Ti O O Ti O O Ti O O Ti O O Ti O O Ti O O Ti O O Ti O O Ti O O Ti O O Ti O O Ti O O Ti O O Ti O O Ti O O Ti O O Ti O O Ti O O Ti O O Ti O O Ti O O Ti O O Ti O O Ti O O Ti O O Ti O O Ti O O Ti O O Ti O O Ti O O Ti O O Ti O O Ti O O Ti O O Ti O O Ti O O Ti O O Ti O O Ti O O Ti O O Ti O O Ti O", "substrate_atoms": 72, "positions_from_the_learned_potential_A": [[-3.95, -0.01, 6.57], [-5.9, -1.14, 8.46], [-1.96, -1.13, 8.44], [-1.95, 1.14, 9.89], [-3.95, -2.28, 9.92], [-3.92, 0.01, 11.37], [-0.01, -0.0, 11.37], [-1.96, -1.13, 13.5], [-5.89, -1.13, 13.5], [-3.93, -2.27, 15.67], [-1.96, 1.13, 15.67], [-0.0, 0.0, 17.13], [-3.93, 0.0, 17.13], [-1.96, -1.13, 18.58], [-5.89, -1.13, 18.58], [-1.96, 1.13, 20.75], [-3.93, -2.27, 20.75], [-3.94, -0.0, 22.83], [-0.01, -0.01, 22.81], [-5.9, -1.14, 24.34], [-1.96, -1.12, 24.34], [-1.97, 1.13, 25.74], [-3.94, -2.27, 25.76], [-3.92, 0.01, 27.82], [-9.84, -3.42, 6.57], [-11.79, -4.54, 8.46], [-7.85, -4.53, 8.44], [-7.84, -2.26, 9.89], [-9.84, -5.68, 9.92], [-9.81, -3.4, 11.37], [-5.9, -3.41, 11.37], [-7.86, -4.54, 13.5], [-11.78, -4.54, 13.5], [-9.82, -5.67, 15.67], [-7.86, -2.27, 15.67], [-5.89, -3.4, 17.13], [-9.82, -3.4, 17.13], [-7.86, -4.54, 18.58], [-11.78, -4.54, 18.58], [-7.86, -2.27, 20.75], [-9.82, -5.67, 20.75], [-9.83, -3.41, 22.79], [-5.88, -3.39, 22.81], [-11.78, -4.54, 24.43], [-7.88, -4.55, 24.26], [-7.86, -2.27, 25.71], [-9.77, -5.64, 25.76], [-7.75, -4.47, 27.88], [-15.73, -6.82, 6.57], [-17.68, -7.94, 8.46], [-13.75, -7.94, 8.44], [-13.74, -5.66, 9.89], [-15.73, -9.08, 9.92], [-15.71, -6.8, 11.37], [-11.79, -6.81, 11.37], [-13.75, -7.94, 13.5], [-17.68, -7.94, 13.5], [-15.71, -9.07, 15.67], [-13.75, -5.67, 15.67], [-11.78, -6.8, 17.13], [-15.71, -6.8, 17.13], [-13.75, -7.94, 18.58], [-17.68, -7.94, 18.58], [-13.75, -5.67, 20.75], [-15.71, -9.07, 20.75], [-15.73, -6.81, 22.8], [-11.76, -6.79, 22.85], [-17.7, -7.96, 24.31], [-13.73, -7.92, 24.29], [-13.79, -5.69, 25.72], [-15.72, -9.08, 25.69], [-15.8, -6.86, 27.7], [-14.95, -8.61, 49.43], [-13.55, -7.81, 48.56], [-14.14, -5.88, 48.72], [-11.87, -6.84, 48.1], [-12.57, -4.96, 48.04], [-14.38, -8.28, 47.07], [-12.89, -5.16, 46.01], [-14.77, -8.52, 45.19], [-15.44, -6.63, 45.08], [-13.18, -7.6, 44.55], [-13.88, -5.73, 44.42], [-15.69, -9.02, 43.67], [-14.13, -5.89, 42.52], [-12.51, -4.94, 41.77], [-16.64, -7.32, 41.65], [-14.39, -8.29, 41.07], [-15.09, -6.43, 40.94], [-13.46, -5.47, 40.19], [-15.34, -6.59, 39.05], [-13.72, -5.63, 38.3], [-12.45, -7.17, 38.17], [-15.6, -8.99, 37.59], [-16.3, -7.12, 37.46], [-14.67, -6.17, 36.71], [-16.55, -7.29, 35.57], [-14.93, -6.33, 34.82], [-13.69, -7.89, 34.69], [-13.37, -5.44, 34.15], [-12.09, -6.94, 34.09], [-15.94, -6.91, 33.19], [-14.46, -3.82, 32.19], [-16.24, -7.16, 31.28], [-15.02, -8.66, 31.13], [-14.73, -6.23, 30.46], [-15.28, -4.29, 30.71], [-11.95, -6.88, 29.82], [-11.51, -4.36, 49.43], [-10.12, -3.56, 48.56], [-8.74, -5.03, 48.72], [-8.43, -2.59, 48.1], [-7.17, -4.11, 48.04], [-10.94, -4.03, 47.07], [-7.49, -4.31, 46.01], [-11.33, -4.27, 45.19], [-10.04, -5.78, 45.08], [-9.75, -3.34, 44.55], [-8.48, -4.88, 44.42], [-12.26, -4.77, 43.67], [-10.7, -1.64, 42.52], [-7.11, -4.09, 41.77], [-11.24, -6.47, 41.65], [-10.95, -4.04, 41.07], [-9.69, -5.58, 40.94], [-8.06, -4.62, 40.19], [-11.9, -2.34, 39.05], [-8.32, -4.78, 38.3], [-9.01, -2.92, 38.17], [-12.16, -4.74, 37.59], [-10.9, -6.27, 37.46], [-9.27, -5.32, 36.71], [-13.11, -3.04, 35.57], [-9.53, -5.48, 34.82], [-10.24, -3.63, 34.7], [-7.96, -4.58, 34.15], [-8.65, -2.72, 34.09], [-10.54, -6.06, 33.2], [-9.07, -2.95, 32.19], [-10.89, -6.27, 31.22], [-11.59, -4.41, 31.15], [-9.31, -5.36, 30.48], [-9.92, -3.45, 30.74], [-8.55, -2.65, 29.79], [-6.11, -3.51, 49.43], [-4.72, -2.71, 48.56], [-5.3, -0.78, 48.72], [-3.03, -1.73, 48.1], [-3.73, 0.14, 48.04], [-5.54, -3.18, 47.07], [-4.05, -0.06, 46.01], [-5.93, -3.42, 45.19], [-6.61, -1.53, 45.08], [-4.35, -2.49, 44.55], [-5.04, -0.63, 44.42], [-6.86, -3.92, 43.67], [-5.3, -0.79, 42.52], [-3.67, 0.17, 41.77], [-7.81, -2.22, 41.65], [-5.55, -3.19, 41.07], [-6.25, -1.32, 40.94], [-4.63, -0.37, 40.19], [-6.5, -1.49, 39.05], [-4.88, -0.53, 38.3], [-3.61, -2.07, 38.17], [-6.76, -3.89, 37.59], [-7.46, -2.02, 37.46], [-5.83, -1.06, 36.71], [-7.71, -2.19, 35.57], [-6.09, -1.23, 34.82], [-4.84, -2.79, 34.69], [-4.53, -0.34, 34.15], [-3.24, -1.87, 34.09], [-7.09, -1.81, 33.18], [-3.66, -2.1, 32.19], [-7.46, -1.99, 31.24], [-6.2, -3.58, 31.08], [-5.87, -1.11, 30.53], [-4.5, -2.59, 30.73], [-3.15, -1.81, 29.78], [-2.67, 0.74, 49.43], [-1.28, 1.54, 48.56], [-17.58, -10.13, 48.72], [-17.27, -7.69, 48.1], [-16.01, -9.21, 48.04], [-2.1, 1.08, 47.07], [-16.33, -9.41, 46.01], [-2.49, 0.84, 45.19], [-1.2, -0.68, 45.08], [-18.59, -8.45, 44.55], [-17.32, -9.98, 44.42], [-3.42, 0.33, 43.67], [-19.54, -6.74, 42.52], [-15.95, -9.19, 41.77], [-2.4, -1.37, 41.65], [-2.12, 1.06, 41.07], [-0.85, -0.47, 40.94], [-16.9, -9.72, 40.19], [-3.07, 2.76, 39.05], [-17.16, -9.89, 38.3], [-17.85, -8.02, 38.17], [-3.32, 0.37, 37.59], [-2.06, -1.17, 37.46], [-0.43, -0.21, 36.71], [-4.27, 2.07, 35.57], [-0.69, -0.38, 34.82], [-1.41, 1.46, 34.69], [-16.81, -9.69, 34.16], [-17.5, -7.79, 34.09], [-1.7, -0.96, 33.17], [-17.9, -8.07, 32.19], [-2.06, -1.09, 31.25], [-2.76, 0.67, 31.05], [-0.46, -0.26, 30.54], [-1.04, 1.7, 30.7], [-17.34, -7.73, 29.81]], "relaxed_positions_A": [[-3.95, -0.01, 6.57], [-5.9, -1.14, 8.46], [-1.96, -1.13, 8.44], [-1.95, 1.14, 9.89], [-3.95, -2.28, 9.92], [-3.92, 0.01, 11.37], [-0.01, -0.0, 11.37], [-1.96, -1.13, 13.5], [-5.89, -1.13, 13.5], [-3.93, -2.27, 15.67], [-1.96, 1.13, 15.67], [0.0, 0.0, 17.13], [-3.93, 0.0, 17.13], [-1.96, -1.13, 18.58], [-5.89, -1.13, 18.58], [-1.96, 1.13, 20.75], [-3.93, -2.27, 20.75], [-3.94, -0.0, 22.94], [-0.02, -0.01, 22.9], [-5.9, -1.13, 24.41], [-1.96, -1.13, 24.41], [-1.96, 1.14, 25.82], [-3.95, -2.27, 25.85], [-3.85, 0.06, 27.91], [-9.84, -3.42, 6.57], [-11.79, -4.54, 8.46], [-7.85, -4.53, 8.44], [-7.84, -2.26, 9.89], [-9.84, -5.68, 9.92], [-9.81, -3.4, 11.37], [-5.9, -3.41, 11.37], [-7.86, -4.54, 13.5], [-11.78, -4.54, 13.5], [-9.82, -5.67, 15.67], [-7.86, -2.27, 15.67], [-5.89, -3.4, 17.13], [-9.82, -3.4, 17.13], [-7.86, -4.54, 18.58], [-11.78, -4.54, 18.58], [-7.86, -2.27, 20.75], [-9.82, -5.67, 20.75], [-9.84, -3.41, 22.88], [-5.87, -3.39, 22.91], [-11.78, -4.53, 24.5], [-7.88, -4.54, 24.3], [-7.89, -2.28, 25.75], [-9.76, -5.63, 25.84], [-7.69, -4.43, 27.93], [-15.73, -6.82, 6.57], [-17.68, -7.94, 8.46], [-13.75, -7.94, 8.44], [-13.74, -5.66, 9.89], [-15.73, -9.08, 9.92], [-15.71, -6.8, 11.37], [-11.79, -6.81, 11.37], [-13.75, -7.94, 13.5], [-17.68, -7.94, 13.5], [-15.71, -9.07, 15.67], [-13.75, -5.67, 15.67], [-11.78, -6.8, 17.13], [-15.71, -6.8, 17.13], [-13.75, -7.94, 18.58], [-17.68, -7.94, 18.58], [-13.75, -5.67, 20.75], [-15.71, -9.07, 20.75], [-15.72, -6.81, 22.89], [-11.75, -6.78, 22.95], [-17.7, -7.95, 24.36], [-13.73, -7.92, 24.36], [-13.78, -5.69, 25.8], [-15.73, -9.08, 25.75], [-15.82, -6.86, 27.74], [-14.97, -8.63, 49.44], [-13.57, -7.83, 48.56], [-14.16, -5.9, 48.73], [-11.89, -6.86, 48.1], [-12.59, -4.98, 48.04], [-14.4, -8.3, 47.07], [-12.91, -5.18, 46.02], [-14.79, -8.54, 45.19], [-15.46, -6.65, 45.08], [-13.2, -7.62, 44.55], [-13.9, -5.75, 44.42], [-15.71, -9.04, 43.67], [-14.15, -5.91, 42.53], [-12.53, -4.96, 41.77], [-16.66, -7.34, 41.65], [-14.41, -8.31, 41.07], [-15.11, -6.45, 40.94], [-13.48, -5.49, 40.19], [-15.36, -6.61, 39.05], [-13.74, -5.65, 38.3], [-12.47, -7.19, 38.17], [-15.62, -9.01, 37.6], [-16.32, -7.14, 37.47], [-14.69, -6.19, 36.72], [-16.57, -7.31, 35.57], [-14.95, -6.35, 34.82], [-13.7, -7.9, 34.7], [-13.39, -5.46, 34.15], [-12.1, -6.97, 34.07], [-15.95, -6.93, 33.21], [-14.47, -3.82, 32.17], [-16.23, -7.18, 31.28], [-15.01, -8.65, 31.13], [-14.73, -6.23, 30.47], [-15.27, -4.28, 30.67], [-11.93, -6.88, 29.81], [-11.53, -4.38, 49.44], [-10.14, -3.58, 48.56], [-8.76, -5.05, 48.73], [-8.45, -2.61, 48.1], [-7.19, -4.13, 48.04], [-10.96, -4.05, 47.07], [-7.51, -4.33, 46.02], [-11.35, -4.29, 45.19], [-10.06, -5.8, 45.08], [-9.77, -3.36, 44.55], [-8.5, -4.9, 44.42], [-12.28, -4.79, 43.67], [-10.72, -1.66, 42.53], [-7.13, -4.11, 41.77], [-11.26, -6.49, 41.65], [-10.97, -4.06, 41.07], [-9.71, -5.6, 40.94], [-8.08, -4.64, 40.19], [-11.92, -2.36, 39.05], [-8.34, -4.8, 38.3], [-9.03, -2.94, 38.17], [-12.18, -4.76, 37.6], [-10.92, -6.29, 37.47], [-9.29, -5.34, 36.72], [-13.13, -3.06, 35.57], [-9.55, -5.5, 34.82], [-10.26, -3.64, 34.71], [-7.99, -4.6, 34.15], [-8.67, -2.73, 34.07], [-10.55, -6.08, 33.21], [-9.07, -2.96, 32.18], [-10.88, -6.27, 31.22], [-11.58, -4.41, 31.15], [-9.31, -5.36, 30.51], [-9.91, -3.45, 30.71], [-8.54, -2.65, 29.79], [-6.13, -3.53, 49.44], [-4.74, -2.73, 48.56], [-5.32, -0.8, 48.73], [-3.05, -1.75, 48.1], [-3.75, 0.12, 48.04], [-5.56, -3.2, 47.07], [-4.07, -0.08, 46.02], [-5.95, -3.44, 45.19], [-6.62, -1.55, 45.08], [-4.37, -2.51, 44.55], [-5.06, -0.65, 44.42], [-6.88, -3.94, 43.67], [-5.32, -0.81, 42.53], [-3.69, 0.15, 41.77], [-7.83, -2.24, 41.65], [-5.57, -3.21, 41.07], [-6.27, -1.34, 40.94], [-4.65, -0.39, 40.19], [-6.52, -1.51, 39.05], [-4.9, -0.55, 38.3], [-3.63, -2.09, 38.17], [-6.78, -3.91, 37.6], [-7.48, -2.04, 37.47], [-5.85, -1.08, 36.72], [-7.73, -2.21, 35.57], [-6.11, -1.25, 34.82], [-4.86, -2.8, 34.7], [-4.55, -0.35, 34.15], [-3.27, -1.89, 34.07], [-7.11, -1.82, 33.19], [-3.68, -2.11, 32.17], [-7.46, -1.99, 31.24], [-6.19, -3.57, 31.08], [-5.88, -1.12, 30.51], [-4.49, -2.59, 30.69], [-3.12, -1.78, 29.78], [-2.69, 0.72, 49.44], [-1.3, 1.52, 48.56], [-17.6, -10.15, 48.73], [-17.29, -7.71, 48.1], [-16.03, -9.23, 48.04], [-2.12, 1.06, 47.07], [-16.35, -9.43, 46.02], [-2.51, 0.82, 45.19], [-1.22, -0.7, 45.08], [-18.61, -8.47, 44.55], [-17.34, -10.0, 44.42], [-3.44, 0.31, 43.67], [-19.55, -6.76, 42.53], [-15.97, -9.21, 41.77], [-2.42, -1.39, 41.65], [-2.14, 1.04, 41.07], [-0.87, -0.49, 40.94], [-16.92, -9.74, 40.19], [-3.09, 2.74, 39.05], [-17.18, -9.91, 38.3], [-17.87, -8.04, 38.17], [-3.34, 0.35, 37.6], [-2.08, -1.19, 37.47], [-0.45, -0.23, 36.72], [-4.29, 2.05, 35.57], [-0.71, -0.4, 34.82], [-1.43, 1.46, 34.7], [-16.83, -9.71, 34.15], [-17.52, -7.82, 34.07], [-1.71, -0.97, 33.19], [-17.91, -8.08, 32.17], [-2.05, -1.09, 31.25], [-2.74, 0.68, 31.07], [-0.47, -0.26, 30.52], [-1.03, 1.69, 30.65], [-17.31, -7.73, 29.8]], "largest_force_eV_per_A": 0.062}, "notes_on_the_results": {"warnings": ["KLuS₂'s bare levels, and so the dipole, are those of its partly filled plane, and may be far from a real surface's. So may the line-up, where the crystals hardly bond.", "The slab of TiO₂ carries a field, by which its levels are put 0.25 eV lower at the interface than in its middle. The values are less sure for that.", "In r²SCAN's narrower gaps the two crystals' bands overlap, so charge that passes between them may make the offsets too small.", "The joined cell has rearranged, moving an atom of K in KLuS₂ by 2.4 Å, and another search could end elsewhere."]}, "run_times": ["structure search with the learned potential PET-MAD and D3 (216 atoms): 429 s on 16 vCPUs (AMD EPYC).", "r²SCAN+rVV10 potentials and edges of a bulk crystal in our DFT code (4 atoms): 3 s on 16 vCPUs (AMD EPYC).", "HSE06 band edges of a bulk crystal in our DFT code (4 atoms): 24 s on 16 vCPUs (AMD EPYC).", "r²SCAN+rVV10 potentials and edges of a bulk crystal in our DFT code (6 atoms): 7 s on 16 vCPUs (Intel Xeon).", "HSE06 band edges of a bulk crystal in our DFT code (6 atoms): 8 s on 16 vCPUs (AMD EPYC).", "r²SCAN+rVV10 relaxation of a slab in our DFT code, 2 runs (72 to 216 atoms): 405 to 17,550 s each on 16 vCPUs (Intel Xeon).", "r²SCAN+rVV10 single point of a slab in our DFT code (216 atoms): 2,708 s on 60 vCPUs (AMD EPYC).", "r²SCAN+rVV10 single point of a slab in our DFT code (72 atoms): 221 s on 16 vCPUs (Intel Xeon).", "r²SCAN+rVV10 relaxation of a slab in our DFT code (144 atoms): 280 s on 16 vCPUs (Intel Xeon).", "r²SCAN+rVV10 single point of a slab in our DFT code (144 atoms): 224 s on 16 vCPUs (Intel Xeon)."]}